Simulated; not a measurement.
{"property": "local vibrational modes of a defect", "host": "β-Si₃N₄", "formula": "Si3N4", "defect": "Mg on a site of Si paired with Ti on a site of Si", "symbol": "Mg_Si–Ti_Si", "charge": "-1", "space_group_of_the_host": "P6_3/m", "series": ["Local modes of Mg on a site of Si paired with another defect, in β-Si₃N₄", "Local modes of Mg_Si–Ti_Si in β-Si₃N₄, by charge", "Local modes of Mg_Si–Ti_Si(-1) across hosts"], "method": "Every value is calculated by DFT, and not measured, in the plane-wave PAW program VASP 6.6.1, and is in the meta-GGA r²SCAN unless it's under another method's name. The cell has 84 sites, on the lattice of r²SCAN in our DFT code, with one mean-value k-point, a cutoff of 500 eV and the PAW files Mg, N_GW_new, Si and Ti_sv_GW. Its charge has a uniform background, and its forces no correction for that. Each run began with a rough one in PBEsol, from neutral atoms, whose mismatch in charge can set off a BRMIX warning there. The form and spin that it starts from were the lowest at this charge in HSE06, in a search of many sites, shapes and spins in our DFT code, on an earlier build, in which this charge is stable for some Fermi levels. That leaves out states whose carrier spreads into the host's bands. Such a search misses a lower form in about 4% of cases. r²SCAN relaxed that start, and moved the light atom (Mg#1) by ±0.02 Å along three axes. The other force constants began as the perfect supercell's in r²SCAN, with guessed springs for new bonds. Those that a local mode needs were then calculated, by further moves along it, until at least 95% of it lay along calculated moves. That analysis is by our own code. To compare methods, the screened hybrid HSE06 and the GGAs PBEsol and RPBE were each set to relax the defect in that cell, and to move it there along the highest of those modes, up to three (only the highest of a degenerate set), allowing for a small change in their shape. All keep that one lattice. Each method's own would change its values. There is no dispersion term, spin–orbit coupling, temperature or zero-point expansion of the lattice.", "lab_check": "For modes of heavier atoms, r²SCAN passed a check against 45 measured lines in semiconductors, with none in an oxide. It found no mode for one. Its harmonic values of the rest were 2.0% off on average and 9% at worst, and its changes between defects in one host were 8% off, with the right sign in 269 of the 270 that were over 3%. HSE06 was about 2% off, and PBEsol and RPBE 3 to 4% too low. Over both H and heavier atoms, 45 isotope shifts were 4.6% off. Most of the measured lines were read in abstracts, reviews and tables, and no mode in a gap of the host's bands was among them.", "known_error": "In 95 defects in oxides, nitrides and other crystals with wide gaps, a cell of about twice this size changed local modes by 0.5% on average and 2.6% at most, but for one that relaxed otherwise. A 2×2×2 k-mesh changed those of about 120 defects by 0.2% on average and 3% at most. Harder PAW files at 950 eV changed 115 defects' modes by 0.5% on average and 7% at most. Moving every atom changed three defects' by at most 0.2%. A mode near a band's edge can count as local in one cell and not in another, and one can be missed if it's weakly localised, above all in a gap, or if it lies mostly on a displaced neighbour. Under 1,000 cm⁻¹ HSE06's values, which come from its forces, are now and then rough. ", "definitions": "A local mode here lies outside the perfect crystal's phonon bands (over 1% above their top, or in a gap and 2.5% clear of them), and has at least 30% of its kinetic energy on the light atoms and their neighbours. The defect's other atoms may have modes of their own, which are given apart, and only where they were calculated and lie over 2% above the bands. The point group is that of the atoms within about 3 Å of the defect, to 0.05 Å. Modes that it makes degenerate are given as one, at their mean, since the cell's shape and its k-points can split them, and can lower the point group too. Wavenumbers are harmonic unless they're called anharmonic, and are for each element's commonest isotope. Whether a mode shows in infrared absorption or Raman scattering isn't calculated. A light atom's force constants and own wavenumbers are with every other atom held, along its three principal axes, and aren't lines of a spectrum. Its quartiles are those of the wavenumbers among which its kinetic energy along that axis is shared once all atoms move. Inside the host's bands these are rough, since they rest mostly on the perfect crystal's force constants, and are no sharp lines. A small v is a vacancy.", "structure_in_r²SCAN": {"shape": "One Ti lies on a 4-fold site of Si, with 4 N at 1.78 to 1.92 Å. One Mg lies on a 4-fold site of Si, with 4 N at 1.92 to 2.00 Å. Those two atoms are 3.09 Å apart.", "point_group": "C1", "atoms_Å": {"Mg#1": "0.000 0.000 0.000", "N#2": "0.091 0.984 1.652", "N#3": "-1.494 -1.222 -0.011", "N#4": "0.021 0.956 -1.680", "N#5": "1.555 -1.264 -0.009", "Ti#6": "-0.235 2.702 -1.485", "Si#7": "1.226 -2.958 -0.002", "Si#8": "3.080 -0.460 -0.011", "Si#9": "0.027 -0.074 2.904", "Si#10": "-0.196 2.607 1.555", "N#11": "-1.092 3.074 0.187"}, "largest_force_left_eV/Å": 0.009}, "electrons_in_r²SCAN": {"net_spin_μB": 1, "moments_in_the_atoms'_spheres_μB": {"N#5": 0.49}, "least_gap_within_one_spin_at_the_k_point_eV": 0.54, "energies_of_other_net_spins_above_it_unrelaxed_eV": {"3 μB": 3.81}}, "top_of_the_host's_phonon_bands_in_r²SCAN": "1121 cm⁻¹, from the force constants of a perfect cell of 168 sites. Those lack the long-range field of the longest longitudinal optical waves, which may lie higher, or in a gap. Without that field a gap among the optical bands can also close, and a mode in it then isn't listed.", "local_modes": [{"r²SCAN_wavenumber_cm⁻¹": 1204, "degeneracy": 1, "lies": "7% above the host's phonon bands", "motion": "It's mostly a motion of other atoms, with under a tenth of its kinetic energy on Mg#1.", "shares_of_its_kinetic_energy": {"N#2": 0.74, "Si#9": 0.09, "Si#10": 0.07}, "moves_for_a_longest_of_1": {"N#2": "-0.06 0.90 -0.44", "N#3": "0.00 0.00 -0.08", "N#4": "-0.01 0.10 0.07", "Si#9": "-0.02 -0.17 0.19", "Si#10": "0.04 -0.22 0.03", "N#11": "0.06 -0.04 0.04"}, "isotopes_in_r²SCAN": [{"change": "¹⁵N in place of ¹⁴N at N#2", "wavenumber_cm⁻¹": 1174, "shift_cm⁻¹": -29.0}], "by_method_cm⁻¹": {"r²SCAN": 1204, "HSE06": 1210, "PBEsol": 1178, "RPBE": 1189}, "methods'_range_as_%_of_their_mean": 2.6}, {"r²SCAN_wavenumber_cm⁻¹": 1143, "degeneracy": 1, "lies": "2% above the host's phonon bands, but so near them that the longest longitudinal optical waves, which the cell lacks, may reach it", "motion": "It's mostly a motion of other atoms, with under a tenth of its kinetic energy on Mg#1.", "shares_of_its_kinetic_energy": {"N#4": 0.29, "N#3": 0.26}, "moves_for_a_longest_of_1": {"N#2": "0.02 0.09 -0.04", "N#3": "0.00 -0.02 -0.96", "N#4": "0.05 -0.84 -0.54", "Ti#6": "-0.02 0.12 0.02", "Si#8": "-0.02 0.04 -0.03", "Si#9": "-0.06 -0.03 0.01", "Si#10": "0.02 -0.03 -0.04", "N#11": "-0.13 0.04 0.08"}, "by_method_cm⁻¹": {"r²SCAN": 1143, "HSE06": 1153, "PBEsol": 1117, "RPBE": 1126}, "methods'_range_as_%_of_their_mean": 3.2}, {"r²SCAN_wavenumber_cm⁻¹": 791, "degeneracy": 1, "lies": "in the gap between the host's phonon bands, from 735 to 854 cm⁻¹", "motion": "It's mostly a motion of other atoms, with under a tenth of its kinetic energy on Mg#1.", "shares_of_its_kinetic_energy": {"N#4": 0.34, "N#11": 0.23, "Ti#6": 0.1, "Mg#1": 0.03, "Si#10": 0.03}, "moves_for_a_longest_of_1": {"Mg#1": "-0.04 -0.11 0.19", "N#3": "0.07 0.03 0.00", "N#4": "-0.11 0.75 -0.66", "N#5": "0.10 -0.03 0.03", "Ti#6": "0.14 -0.24 -0.10", "Si#7": "-0.04 0.02 -0.05", "Si#10": "-0.01 0.02 -0.20", "N#11": "-0.32 0.15 0.75"}, "changes_of_bonds_with_those_moves": {"Mg#1–N#2": -0.1, "Mg#1–N#3": -0.16, "Mg#1–N#4": 1.16}, "isotopes_in_r²SCAN": [{"change": "²⁶Mg in place of ²⁴Mg at Mg#1", "wavenumber_cm⁻¹": 790, "shift_cm⁻¹": -0.9}], "by_method_cm⁻¹": {"r²SCAN": 791, "HSE06": 791, "PBEsol": 775, "RPBE": 783}, "methods'_range_as_%_of_their_mean": 2.0}, {"r²SCAN_wavenumber_cm⁻¹": 754, "degeneracy": 1, "lies": "in the gap between the host's phonon bands, from 735 to 854 cm⁻¹, but so near them that the longest longitudinal optical waves, which the cell lacks, may reach it", "motion": "It's mostly a motion of other atoms, with under a tenth of its kinetic energy on Mg#1.", "shares_of_its_kinetic_energy": {"N#5": 0.6, "Si#7": 0.1, "Si#8": 0.1, "Mg#1": 0.05}, "moves_for_a_longest_of_1": {"Mg#1": "-0.17 0.13 -0.01", "N#3": "0.02 0.06 0.00", "N#4": "-0.02 -0.06 0.03", "N#5": "0.82 -0.57 0.00", "Si#7": "-0.11 0.27 0.00", "Si#8": "-0.29 -0.04 -0.01", "Si#9": "0.05 0.02 0.02", "Si#10": "0.01 0.01 0.06"}, "changes_of_bonds_with_those_moves": {"Mg#1–N#3": -0.1, "Mg#1–N#4": -0.13, "Mg#1–N#5": 1.21}, "isotopes_in_r²SCAN": [{"change": "²⁶Mg in place of ²⁴Mg at Mg#1", "no_value": "It then mixes with other modes, or no longer counts as local."}, {"change": "¹⁵N in place of ¹⁴N at N#5", "no_value": "It then mixes with other modes, or no longer counts as local."}]}], "light_atoms_in_r²SCAN": [{"atom": "Mg#1", "neighbours_Å": {"N#2": 1.925, "N#3": 1.931, "N#4": 1.933, "N#5": 2.003}, "principal_axes": [{"axis": "0.08 0.10 0.99", "force_constant_eV/Å²": 22.1, "own_wavenumber_cm⁻¹": 501, "quartiles_cm⁻¹": [270, 450, 620]}, {"axis": "0.45 0.89 -0.12", "force_constant_eV/Å²": 18.2, "own_wavenumber_cm⁻¹": 455, "quartiles_cm⁻¹": [260, 360, 560]}, {"axis": "0.89 -0.45 -0.03", "force_constant_eV/Å²": 12.6, "own_wavenumber_cm⁻¹": 378, "quartiles_cm⁻¹": [220, 310, 430]}]}], "bonds_by_method_Å": {"mean from Mg#1 to N#2, N#3 and N#4": {"r²SCAN": 1.93, "HSE06": 1.932, "PBEsol": 1.937, "RPBE": 1.932}}, "host_crystal": {"primitive_cell_Å": ["0.0000 0.0000 -2.9061", "3.8027 -6.5865 0.0000", "-7.6055 0.0000 0.0000"], "supercell_matrices": {"84 sites": [[2, 1, 0], [2, -1, -1], [-2, 0, -1]]}}, "run_times": ["r²SCAN relaxation, force constants and local modes, in VASP, in the small cell (84 atoms): 10,536 s on 16 vCPUs (AMD EPYC).", "HSE06 relaxation and displacements, in VASP, in the small cell (84 atoms): 3,570 s on 32 vCPUs (AMD EPYC).", "PBEsol relaxation and displacements, in VASP, in the small cell (84 atoms): 770 s on 16 vCPUs (AMD EPYC).", "RPBE relaxation and displacements, in VASP, in the small cell (84 atoms): 716 s on 16 vCPUs (AMD EPYC).", "r²SCAN single point at another spin, in VASP, in the small cell (84 atoms): 148 s on 16 vCPUs (AMD EPYC)."]}